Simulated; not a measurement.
{"reaction": "W(CH3O)3Cl2 + CH3OH → W(CH3O)4Cl + HCl", "what": "Protolysis in the gas: the CH3O of CH3OH takes the place of Cl on W, and that leaves with its H.", "about": "One reaction of two uncharged molecules in the gas. The first is a precursor for atomic layer or chemical vapour deposition, a fragment of one or the product of its earlier exchanges, and the other a co-reactant, etchant, by-product or radical that it may meet. Such reactions run where doses overlap, and are only analogues of those on a surface. The reaction was listed by rule, so the same pair may react faster in another way, and its molecules may never have been made. Each is taken as a monomer, though some, such as BH3 and many of Al's, dimerise. Formulas show which atoms are joined, and no multiple bonds.", "method": {"program": "PySCF 2.15.1, in Gaussian basis sets with density fitting. Elements beyond Kr have scalar-relativistic core potentials, and lighter ones no relativity.", "search": "The learned potential OrbMol-v2 searched each molecule's shapes, conformers and spins. It sought the path from random guesses with the bonds half made, and by drawing the free molecules together, and followed each saddle down on both sides. Isomers of one complex are taken to interconvert freely.", "structures": "The lowest few forms of each molecule and the lowest path's saddles were relaxed in ωB97X-D3(BJ), in def2-TZVP with def2-SVP on C and H. So were that path's intermediates, and the reactants' complex and the deepest one where the potential binds them by over 34 kJ/mol, in one whole spin. That functional also gave the harmonic vibrations (by finite differences), the dipoles, the Mayer bond orders and the Hirshfeld charges, whose free atoms are spherical, spin-restricted Hartree–Fock ones.", "energies": "Single points on those structures in def2-TZVPD, with no counterpoise correction. ωB97M-V is the main method, and each molecule has the spin that is lowest in it. Open shells are unrestricted, and so is a singlet saddle, pair's complex or molecule with a partly filled d shell, where ωB97X-D3(BJ) finds that lower. Those states were tested for stability only in that functional, from which the others start. The d⁰ molecules of Cr, Ru and Os were tested too, unless a doubt says otherwise, but are taken as open shells only where all four functionals prefer that by 8 kJ/mol or more, since exact exchange favours it. Other singlet molecules are restricted and untested. r²SCAN has no exact exchange, and usually puts barriers too low. Spin–orbit coupling is left out, but for the levels of free O, OH and halogen atoms, which are from separate first-order PBE0 runs in our DFT code.", "thermal_terms": "Ideal gases at 1 bar, of rigid rotors with unscaled harmonic vibrations, each in one conformer. The entropy of modes under about 100 cm⁻¹ is damped by Grimme's formula. All the methods share these terms.", "rates": "Transition-state theory from the free reactants over each saddle, with Eckart's tunnelling. That is in series with their meeting, as hard spheres 5 Å across, and with the products' parting, by detailed balance with such a meeting (or for a single product, with its falling apart at kT/h). They're forward rates, in the limit of high pressure, with any complex in a steady state. An error of 10 kJ/mol changes one eightfold at 300 °C. The shared entropies' error can be tenfold too, and isn't in the spread."}, "known_errors": ["Against measurements on small molecules, ωB97M-V missed three of our five marks. Its reaction enthalpies are off by 7 kJ/mol on average (8%) in 27 cases with no transition metal, which passed, and by 20 (24%) in 14 with one, which missed. Its 16 rates of abstraction are off threefold on average, which passed. Its 12 other rates are off twentyfold, and their changes between like cases by 106%, which missed. The worst are its only two of transition metals: Ti(NMe2)4 with NH3 is ten million times too slow, for no known reason, and Fe(CO)4 with H2, which changes spin, 20,000 times too fast. Its 20 activation energies are off by 7 kJ/mol (42%), which missed. In that order CCSD(T), which lacks that Ti case, is off by 6%, 16%, elevenfold, eightfold and 21%. Four more cases have no calculated rate. Nearly all the rates are of silanes and germanes, and none is of Mo, W, Ru, Rh or Ir, nor of an exchange between centres, a silylation, an addition to an oxo or a transfer of O.", "In 47 random cases with a rate, most of them small, a separate search from other random starts gave one over ten times higher in 1 (2%), by 300,000 times, and over ten times lower in 2.", "DFT refines only the potential's lowest saddle for a stage, unless that fails. "], "molecules": {"W(CH3O)3Cl2": {"spin": "doublet", "reacting_bonds": ["W–Cl 2.34 Å, order 0.95"], "charges_e": ["W +0.70"], "dipole_D": 1.12, "symmetry_number": 1}, "CH3OH": {"spin": "singlet", "reacting_bonds": ["H–O 0.96 Å, order 0.98"], "dipole_D": 1.78, "symmetry_number": 1}, "W(CH3O)4Cl": {"spin": "doublet", "reacting_bonds": ["W–O 1.87 Å, order 1.11"], "charges_e": ["W +0.74"], "dipole_D": 3.08, "symmetry_number": 1}, "HCl": {"spin": "singlet", "reacting_bonds": ["H–Cl 1.28 Å, order 0.99"], "dipole_D": 1.26, "symmetry_number": 1}}, "reaction_enthalpy_at_298_K_kJ_mol": {"ωB97M-V": 15.0, "PW6B95-D3(BJ)": 21.8, "PBE0-D3(BJ)": 22.8, "r²SCAN-D4": 16.0, "range": "7.8 kJ/mol, 41% of their mean size", "signs": "agree"}, "of_which_zero_point_kJ_mol": -11.1, "reaction_entropy_at_298_K_J_mol_K": -19.2, "ωB97M-V_reaction_free_energy_at_1_bar_kJ_mol": {"100 °C": 22.7, "200 °C": 25.2, "300 °C": 27.6, "400 °C": 30.1}, "paths": [{"whole_spin": "doublet", "tries": 224, "path": "The lowest that one search found. A lower one may exist.", "another_search": "Those tries were in two searches, and the other's path is 2.8 powers of ten slower at 300 °C in ωB97M-V.", "stages": [{"no_barrier": "On the potential the free products can fall together into the reactants' complex with no barrier. ωB97X-D3(BJ) single points at 20 places on that approach, from +7 to -127 kJ/mol over those molecules in their lowest spins, show none over 4 kJ/mol, though one between two of them wouldn't show, and that functional and basis tend to bind more than ωB97M-V does."}], "lowest_complexes_found": [{"what": "the reactants' complex", "enthalpy_over_the_free_reactants_at_298_K_kJ_mol": {"ωB97M-V": -86.7, "PW6B95-D3(BJ)": -80.5, "PBE0-D3(BJ)": -80.2, "r²SCAN-D4": -84.7, "range": "6.5 kJ/mol, 8% of their mean size", "signs": "agree"}, "entropy_at_298_K_J_mol_K": -169.8, "parting": ["W–Cl 2.36 Å, order 0.92", "H–O 0.97 Å, order 0.92"], "forming": ["W–O 2.28 Å, order 0.33", "H–Cl 2.51 Å, order 0.04"], "charge_on_the_first_reactants_atoms_e": -0.21, "spin_on_them": 0.98}]}], "rates": {"caution": "Some of these results are doubtful; see the notes after them.", "no_saddle": "The methods enter only by the reaction's free energy, so their agreement says nothing of the rate's error.", "°C": [100, 200, 300, 400], "log10_rate_constant_cm3_per_molecule_and_s": {"ωB97M-V": [-12.6, -12.1, -11.8, -11.6], "PW6B95-D3(BJ)": [-13.5, -12.9, -12.5, -12.1], "PBE0-D3(BJ)": [-13.7, -13.0, -12.6, -12.2], "r²SCAN-D4": [-12.7, -12.2, -11.9, -11.7], "range": [1.1, 0.9, 0.8, 0.6]}, "ωB97M-V_log10_chance_per_collision": [-3.2, -2.8, -2.5, -2.4], "ωB97M-V_limited_at_300_°C_by": "the products' parting, so this is only a ceiling, and the need to line up can make the real rate far lower", "notes_on_the_results": {"caution": ["The other search's path has a saddle, whose enthalpy in ωB97M-V is -5 kJ/mol over the free reactants, and gives a log10 rate constant of -14.6 at 300 °C. The path here may go through as narrow a pass, whose entropy its ceiling leaves out, so the real rate may be as low as that."]}}, "doubts": ["An open 5d shell has strong spin–orbit coupling, which is left out, and can move these energies by tens of kJ/mol.", "Some of these results are doubtful; see the notes after them."], "notes_on_the_results": {"doubts": ["The other search's path has a saddle, whose enthalpy in ωB97M-V is -5 kJ/mol over the free reactants, and gives a log10 rate constant of -14.6 at 300 °C. The path here may go through as narrow a pass, whose entropy its ceiling leaves out, so the real rate may be as low as that."]}, "run_times": ["search over shapes, conformers and spins, with the learned potential OrbMol-v2, 4 runs (2 to 22 atoms): 10 to 99 s each on 4 vCPUs (AMD EPYC).", "ωB97X-D3(BJ) relaxations and vibrations, and single points in four functionals, in PySCF, 2 runs (18 to 22 atoms): 3,742 to 6,063 s each on 16 vCPUs (AMD EPYC).", "ωB97X-D3(BJ) relaxations and vibrations, and single points in four functionals, in PySCF, 2 runs (2 to 6 atoms): 8 to 31 s each on 4 vCPUs (AMD EPYC).", "search for a reaction's path, with the learned potential OrbMol-v2, 2 runs (24 atoms): 1,144 to 1,409 s each on 16 vCPUs (AMD EPYC).", "ωB97X-D3(BJ) saddle search and vibrations, and single points in four functionals, in PySCF (24 atoms): 36,222 s on 16 vCPUs (AMD EPYC).", "ωB97X-D3(BJ) relaxation of a complex, its vibrations, and single points in four functionals, in PySCF, 2 runs (24 atoms): 6,503 to 7,258 s each on 16 vCPUs (AMD EPYC).", "ωB97X-D3(BJ) single points along a path, in PySCF (24 atoms): 3,131 s on 16 vCPUs (AMD EPYC)."]}